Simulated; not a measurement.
{"material": "P4₂/mnm MoO₂(101) on R-3m Bi₂GeTe₄(0001)", "family": "metals on semiconductors and insulators", "design": {"substrate": "Bi2GeTe4", "film": "MoO2 P4_2/mnm", "fit": 1}, "method": "One abrupt interface between two stoichiometric slabs in vacuum, at 0 K, with the film strained to the substrate. Indices are on the axes of each space group's standard setting. Each crystal was relaxed beforehand in r²SCAN+rVV10 in VASP. The learned potential PET-MAD ranked its faces and endings, and with D3 chose the arrangement, and but for magnetic metals and some other magnets set the film's thinning and inner displacements and each slab's far face, which DFT holds as they are. r²SCAN+rVV10 in our DFT code (PAW, 480 eV, dipole correction) relaxed up to 6 Å on each side of the interface, and the same atoms of each slab alone, for up to three pairs of endings. The values are those of the pair with the highest work of separation less the cost of its two cuts, which is the potential's less what the bare slabs gain in DFT. Band edges are those of the unstrained bulk crystals in HSE06, plus any spin–orbit shift, lined up by the atoms' potentials in each slab's middle, and followed to the interface along any field there. The spin–orbit shifts of Bi₂GeTe₄ are HSE06's own, on that build. They're how far the whole zone's edges move, against the mean potential, when the coupling is turned on.", "check_against_measurements": {"summary": "The barriers were compared with published measurements on 249 pairs, whatever face was measured and with a pair's two barriers related by its measured gap, and were 0.45 eV off for electrons and 0.53 for holes (root mean square), with the largest misses on wide gaps. Their differences between two substrates under one metal beat predicting none, though for electrons only narrowly without the gaps of over 5 eV, but those between two metals on one substrate didn't: they were 0.44 eV off against 0.38, though 70% of those measured at 0.2 eV or more had the right sign. The works were compared with those of 62 pairs, mostly from liquid drops on ceramics or glass and then raised by 28% (the median by which the solid metals' calculated surface energies exceed their liquids' measured surface tensions), and were 0.76 J/m² too high on average, most of all on nitrides, SiC and diamond, and their differences were worse than predicting none (1.04 against 0.54 J/m²). The dipole is unchecked. Where two metals' barriers were calculated to differ by 0.65 eV or more, the measured difference was typically a third of that, so a ranking of metals is the calculation's, and may not hold in real contacts. The 25 electron barriers that were calculated at 0.6 eV or less, with 1.5 eV or more for holes, were 0.5 eV too low on average. About a fifth of the library was added after this comparison: most of its magnets, ordered alloys and semimetals, every crystal of over 24 atoms, and those with Pr, Nd or a noble gas. Eleven electron barriers with those metals, seven of them Cr's, were then 0.77 eV off, or 0.43 without Cr on BN, which was 2.2 eV too low. Three more were stopped unfinished.", "properties": {"electron barrier": {"bar": "missed, with an error in a change of substrate of 0.63 eV, against a bar of 0.40 and 1.31 for predicting no change", "least_change_taken_as_resolved": "0.65 eV"}, "hole barrier": {"bar": "missed, with an error in a change of substrate of 0.80 eV, against a bar of 0.40 and 1.71 for predicting no change", "least_change_taken_as_resolved": "0.8 eV"}}, "failed": {"a barrier's change between two metals on one substrate": "an error of 0.44 eV, against a bar of 0.40 and 0.38 for predicting no change", "work of separation": "an error in a change of 1.04 J/m², against a bar of 0.45 and 0.54 for predicting no change"}}, "known_limit": "Against measurements of liquid metals on crystals with a gap, this method's works of separation did worse than predicting no change. They are those of ideal, clean faces, and can be many times the measured ones, above all on diamond, SiC and nitrides. Our DFT code often warns that a k-mesh, which is shifted off Γ, lacks the crystal's symmetry. For 107 bulk crystals with that warning, the HSE06 gaps were within 0.1 eV of VASP's. Its effect on the slabs is untested.", "warnings": ["MoO₂ is taken to have no magnetic order, and so has no spin here, whether or not r²SCAN would give it a moment.", "Nothing tests how far the two crystals would react in time, or whether this interface could be grown. Other faces, endings or oxygen contents can give very different values."], "caution": "Some of these results are doubtful; see the notes after them.", "substrate": {"formula": "Bi2GeTe4", "space_group": "R-3m", "lattice_lengths_A": [4.333, 4.333, 42.277], "face": "(0001)", "cells_in_the_ending": 1, "outer_planes_before_relaxing": "Te, Bi at 1.7 Å", "on_the_relaxed_bare_face": "each element's outermost atom lies at a depth of 0.0 Å for Te, 1.7 Å for Bi and 5.5 Å for Ge", "hse06_gap_eV": 0.11, "r2scan_rvv10_gap_without_spin_orbit_coupling_eV": 0.88, "spin_orbit_coupling_included": true, "bare_ionisation_energy_eV": 5.12, "bare_electron_affinity_eV": 5.01}, "film": {"formula": "MoO2", "space_group": "P4_2/mnm", "lattice_lengths_A": [4.912, 4.912, 2.706], "face": "(101)", "cells_in_the_ending": 1, "outer_planes_before_relaxing": "O₂, Mo₂ at 0.7 Å, O₂ at 1.3 Å, O₂ at 2.4 Å", "on_the_relaxed_bare_face": "each element's outermost atom lies at a depth of 0.0 Å for O and 0.5 Å for Mo", "note": "The lattice lengths are the unstrained crystal's, and the bare levels the strained film's.", "bare_work_function_eV": null}, "fit": "4 cells of MoO₂(101) on 7 of Bi₂GeTe₄(0001), with [1-2-1] along [41-50], in 113.8 Å² and 218 atoms; the film is strained by +2.2% and +1.1% in the plane and −1.0% along its normal", "values": {"electron_barrier_eV": null, "hole_barrier_eV": null, "work_of_separation_J_per_m2": 0.59, "shortest_distance_across_A": 2.83, "interface_dipole_eV": null}, "standard_errors": {"electron_barrier_eV": null, "hole_barrier_eV": null, "interface_dipole_eV": null}, "definitions": {"electron_barrier_eV": "The substrate's conduction edge less the Fermi level.", "hole_barrier_eV": "The Fermi level less the substrate's valence edge.", "work_of_separation_J_per_m2": "The energy to part the interface into two relaxed slabs, with the film still strained.", "shortest_distance_across_A": "The shortest distance between an atom of the substrate and one of the film.", "interface_dipole_eV": "How far joining raises the film's levels against the substrate's, from where a common vacuum level puts them.", "standard_errors": "Rough allowances for tied endings, a field in a slab, charge in r²SCAN's bands or a semimetal's gap on the k-mesh. They aren't statistical, and leave out the method's own error."}, "search": ["the learned potential PET-MAD, with D3's dispersion, relaxed 32 placings, and has a work of separation of 0.54 J/m² for this one", "Bi₂GeTe₄ ends, before relaxing and in one cell of its face, in Te, Bi at 1.7 Å", "MoO₂ ends, before relaxing and in one cell of its face, in O₂, Mo₂ at 0.7 Å, O₂ at 1.3 Å, O₂ at 2.4 Å"], "other_endings": [], "bonding": "shortest distance across 2.83 Å (O–Te, the film's atom first); contacts within 1.17 times their covalent radii and 0.7 Å of both atoms' shortest: Mo–Te 5.3 per nm² at 2.87–3.09 Å", "structure": {"cell_A": [[-2.166, 11.256, 0.0], [-8.665, -7.504, 0.0], [0.0, 0.0, 51.2]], "symbols": "Te Bi Te Ge Te Bi Te Te Bi Te Ge Te Bi Te Te Bi Te Ge Te Bi Te Te Bi Te Ge Te Bi Te Te Bi Te Ge Te Bi Te Te Bi Te Ge Te Bi Te Te Bi Te Ge Te Bi Te Te Bi Te Ge Te Bi Te Te Bi Te Ge Te Bi Te Te Bi Te Ge Te Bi Te Te Bi Te Ge Te Bi Te Te Bi Te Ge Te Bi Te Te Bi Te Ge Te Bi Te Te Bi Te Ge Te Bi Te O O Mo Mo O O O O Mo Mo O O O O Mo Mo O O O O Mo Mo O O O O Mo Mo O O O O Mo Mo O O O O Mo Mo O O O O Mo Mo O O O O Mo Mo O O O O Mo Mo O O O O Mo Mo O O O O Mo Mo O O O O Mo Mo O O O O Mo Mo O O O O Mo Mo O O O O Mo Mo O O O O Mo Mo O O O O Mo Mo O O O O Mo Mo O O O O Mo Mo O O", "substrate_atoms": 98, "positions_from_the_learned_potential_A": [[-4.33, -2.5, 6.61], [-8.66, 0.0, 8.35], [-6.5, -1.25, 10.46], [-4.33, -2.5, 12.09], [-8.67, -0.0, 13.74], [-6.5, -1.25, 15.83], [-4.33, -2.5, 17.58], [-4.33, -0.0, 20.7], [-6.5, -1.25, 22.45], [-4.33, -2.5, 24.54], [-6.5, -3.75, 26.19], [-6.62, -1.23, 27.99], [-4.38, -2.61, 29.87], [-6.53, -3.98, 31.53], [-6.5, 1.25, 6.61], [-10.83, 3.75, 8.35], [-8.66, 2.5, 10.46], [-6.5, 1.25, 12.09], [-10.83, 3.75, 13.74], [-8.67, 2.5, 15.83], [-6.5, 1.25, 17.58], [-6.5, 3.75, 20.7], [-8.67, 2.5, 22.45], [-6.5, 1.25, 24.54], [-8.67, -0.0, 26.19], [-8.65, 2.44, 27.77], [-6.51, 1.24, 30.09], [-8.61, 0.01, 31.91], [-2.16, 1.25, 6.61], [-6.49, 3.75, 8.35], [-4.33, 2.5, 10.46], [-2.17, 1.25, 12.09], [-6.5, 3.75, 13.74], [-4.33, 2.5, 15.83], [-2.17, 1.25, 17.58], [-2.17, 3.75, 20.7], [-4.33, 2.5, 22.45], [-2.17, 1.25, 24.54], [-4.33, -0.0, 26.19], [-4.4, 2.6, 27.96], [-2.23, 1.26, 29.94], [-4.42, -0.2, 31.71], [-4.33, 5.0, 6.61], [-6.49, -3.75, 8.35], [-6.5, 6.26, 10.46], [-4.33, 5.0, 12.09], [-6.5, -3.75, 13.74], [-6.5, 6.25, 15.83], [-4.33, 5.0, 17.58], [-4.33, 7.5, 20.7], [-6.5, 6.25, 22.45], [-4.33, 5.0, 24.54], [-6.5, 3.75, 26.19], [-6.4, 6.24, 27.83], [-4.27, 5.04, 30.0], [-6.47, 3.9, 31.72], [-8.66, 5.0, 6.61], [-2.16, 3.75, 8.35], [-8.66, -5.0, 10.46], [-8.67, 5.0, 12.09], [-2.17, 3.75, 13.74], [-8.67, -5.0, 15.83], [-8.67, 5.0, 17.58], [-6.5, -3.75, 20.7], [-8.67, -5.0, 22.45], [-8.67, 5.0, 24.54], [0.0, 0.0, 26.19], [-8.74, -5.0, 27.93], [-8.65, 4.95, 29.72], [-8.59, -7.43, 31.45], [-8.66, -2.5, 6.61], [-4.33, 7.51, 8.35], [-2.16, 6.26, 10.46], [-8.67, -2.5, 12.09], [-4.33, 7.5, 13.74], [-2.17, 6.25, 15.83], [-8.67, -2.5, 17.58], [-8.67, -0.0, 20.7], [-2.17, 6.25, 22.45], [-8.67, -2.5, 24.54], [-2.17, 3.75, 26.19], [-2.16, 6.24, 27.85], [-8.75, -2.46, 30.07], [-2.27, 3.69, 31.91], [-2.16, 8.76, 6.61], [-4.33, 0.0, 8.35], [-2.16, -1.25, 10.46], [-2.17, 8.76, 12.09], [-4.33, -0.0, 13.74], [-2.17, -1.25, 15.83], [-2.17, 8.76, 17.58], [-0.0, -0.0, 20.7], [-2.17, -1.25, 22.45], [-2.17, 8.76, 24.54], [-4.33, 7.5, 26.19], [-2.13, -1.26, 27.96], [-2.13, 8.82, 29.82], [-4.31, 7.78, 31.66], [-4.55, 3.94, 44.59], [-7.19, 5.07, 44.59], [-2.97, 4.63, 43.89], [-6.38, 3.55, 43.89], [-8.26, 2.84, 43.44], [-5.64, 1.66, 43.44], [-5.69, 4.29, 42.28], [-2.89, 3.63, 42.28], [-4.01, 5.24, 41.74], [-7.57, 3.71, 41.74], [-4.06, 1.49, 41.01], [-6.92, 2.0, 41.01], [-7.25, 4.73, 39.96], [-4.38, 4.24, 39.96], [-5.65, 5.74, 39.24], [-3.75, 2.46, 39.25], [-5.62, 1.97, 38.69], [-8.44, 2.6, 38.7], [-8.4, 5.19, 37.59], [-5.58, 4.6, 37.59], [-6.76, 6.12, 37.04], [-4.87, 2.84, 37.05], [-6.83, 2.52, 36.33], [-4.3, 1.01, 36.32], [-4.49, 3.74, 35.24], [-7.06, 5.14, 35.24], [-6.3, -4.38, 34.57], [-6.66, 3.36, 34.54], [-8.41, 2.85, 34.16], [-5.76, 1.7, 34.14], [-6.18, -0.75, 44.59], [-8.81, 0.38, 44.59], [-4.59, -0.06, 43.89], [-8.0, -1.14, 43.89], [-1.22, 5.66, 43.44], [-7.26, -3.03, 43.44], [-7.32, -0.4, 42.28], [-4.51, -1.06, 42.28], [-5.63, 0.55, 41.74], [-9.2, -0.98, 41.74], [-5.69, -3.2, 41.01], [-8.55, -2.69, 41.01], [-8.87, 0.04, 39.96], [-6.01, -0.45, 39.96], [-7.27, 1.05, 39.24], [-5.38, -2.23, 39.25], [-7.25, -2.72, 38.69], [-1.41, 5.41, 38.7], [-10.04, 0.5, 37.6], [-7.2, -0.08, 37.6], [-8.37, 1.44, 37.07], [-6.49, -1.83, 37.05], [-8.45, -2.14, 36.36], [-5.93, -3.67, 36.33], [-6.08, -0.87, 35.25], [-8.69, 0.49, 35.3], [-10.08, 2.11, 34.68], [-8.29, -1.3, 34.6], [-1.33, 5.71, 34.21], [-7.39, -2.91, 34.18], [-2.93, 8.63, 44.59], [-3.4, -1.5, 44.59], [-10.01, 1.82, 43.89], [-4.75, 8.24, 43.89], [-4.47, -3.72, 43.44], [-4.01, 6.35, 43.44], [-4.07, 8.98, 42.28], [-9.93, 0.81, 42.28], [-2.38, 9.93, 41.74], [-3.78, -2.86, 41.74], [-2.44, 6.18, 41.01], [-5.3, 6.69, 41.01], [-3.46, -1.84, 39.96], [-2.76, 8.93, 39.96], [-1.86, -0.82, 39.24], [-2.13, 7.15, 39.25], [-4.0, 6.66, 38.69], [-4.65, -3.97, 38.68], [-4.61, -1.39, 37.59], [-3.95, 9.28, 37.59], [-2.98, -0.46, 37.05], [-3.24, 7.53, 37.06], [-5.19, 7.2, 36.32], [-2.7, 5.68, 36.35], [-2.87, 8.42, 35.2], [-3.23, -1.44, 35.21], [-4.69, 0.26, 34.55], [-4.99, 8.02, 34.57], [-4.57, -3.68, 34.15], [-4.13, 6.27, 34.18], [-7.8, -5.44, 44.59], [-1.77, 3.19, 44.59], [-6.22, -4.75, 43.89], [-0.96, 1.67, 43.89], [-2.84, 0.97, 43.44], [-2.39, 11.04, 43.44], [-8.94, -5.09, 42.28], [-8.3, 5.5, 42.28], [-7.26, -4.14, 41.74], [-2.16, 1.83, 41.74], [-9.48, 3.37, 41.01], [-1.51, 0.13, 41.01], [-1.83, 2.85, 39.96], [-7.63, -5.14, 39.96], [-8.9, -3.64, 39.24], [-9.17, 4.33, 39.25], [-0.21, 0.1, 38.69], [-3.03, 0.71, 38.69], [-3.0, 3.3, 37.6], [-8.82, -4.76, 37.59], [-1.34, 4.26, 37.07], [-8.11, -6.51, 37.07], [-1.41, 0.67, 36.39], [-9.73, 2.9, 36.37], [-7.74, -5.57, 35.21], [-1.62, 3.28, 35.28], [-3.04, 4.89, 34.61], [-1.21, 1.47, 34.67], [-2.9, 1.03, 34.18], [-0.35, -0.22, 34.27]], "relaxed_positions_A": [[-4.33, -2.5, 6.61], [-8.66, 0.0, 8.35], [-6.5, -1.25, 10.46], [-4.33, -2.5, 12.09], [-8.67, 0.0, 13.74], [-6.5, -1.25, 15.83], [-4.33, -2.5, 17.58], [-4.33, 0.0, 20.7], [-6.5, -1.25, 22.45], [-4.33, -2.5, 24.54], [-6.5, -3.75, 26.19], [-6.58, -1.24, 27.9], [-4.38, -2.57, 29.86], [-6.51, -3.99, 31.57], [-6.5, 1.25, 6.61], [-10.83, 3.75, 8.35], [-8.66, 2.5, 10.46], [-6.5, 1.25, 12.09], [-10.83, 3.75, 13.74], [-8.67, 2.5, 15.83], [-6.5, 1.25, 17.58], [-6.5, 3.75, 20.7], [-8.67, 2.5, 22.45], [-6.5, 1.25, 24.54], [-8.67, 0.0, 26.19], [-8.64, 2.44, 27.76], [-6.52, 1.24, 30.08], [-8.6, -0.04, 31.88], [-2.16, 1.25, 6.61], [-6.49, 3.75, 8.35], [-4.33, 2.5, 10.46], [-2.17, 1.25, 12.09], [-6.5, 3.75, 13.74], [-4.33, 2.5, 15.83], [-2.17, 1.25, 17.58], [-2.17, 3.75, 20.7], [-4.33, 2.5, 22.45], [-2.17, 1.25, 24.54], [-4.33, 0.0, 26.19], [-4.38, 2.56, 27.9], [-2.22, 1.25, 29.92], [-4.42, -0.15, 31.72], [-4.33, 5.0, 6.61], [-6.49, -3.75, 8.35], [-6.5, 6.26, 10.46], [-4.33, 5.0, 12.09], [-6.5, -3.75, 13.74], [-6.5, 6.25, 15.83], [-4.33, 5.0, 17.58], [-4.33, 7.5, 20.7], [-6.5, 6.25, 22.45], [-4.33, 5.0, 24.54], [-6.5, 3.75, 26.19], [-6.44, 6.25, 27.79], [-4.31, 5.04, 29.96], [-6.49, 3.87, 31.71], [-8.66, 5.0, 6.61], [-2.16, 3.75, 8.35], [-8.66, -5.0, 10.46], [-8.67, 5.0, 12.09], [-2.17, 3.75, 13.74], [-8.67, -5.0, 15.83], [-8.67, 5.0, 17.58], [-6.5, -3.75, 20.7], [-8.67, -5.0, 22.45], [-8.67, 5.0, 24.54], [0.0, 0.0, 26.19], [-8.74, -5.0, 27.88], [-8.67, 4.96, 29.73], [-8.61, -7.46, 31.47], [-8.66, -2.5, 6.61], [-4.33, 7.51, 8.35], [-2.16, 6.26, 10.46], [-8.67, -2.5, 12.09], [-4.33, 7.5, 13.74], [-2.17, 6.25, 15.83], [-8.67, -2.5, 17.58], [-8.67, 0.0, 20.7], [-2.17, 6.25, 22.45], [-8.67, -2.5, 24.54], [-2.17, 3.75, 26.19], [-2.15, 6.23, 27.83], [-8.74, -2.48, 30.07], [-2.28, 3.74, 31.85], [-2.16, 8.76, 6.61], [-4.33, 0.0, 8.35], [-2.16, -1.25, 10.46], [-2.17, 8.76, 12.09], [-4.33, 0.0, 13.74], [-2.17, -1.25, 15.83], [-2.17, 8.76, 17.58], [0.0, 0.0, 20.7], [-2.17, -1.25, 22.45], [-2.17, 8.76, 24.54], [-4.33, 7.5, 26.19], [-2.17, -1.26, 27.89], [-2.17, 8.81, 29.81], [-4.34, 7.75, 31.64], [-4.54, 3.95, 44.58], [-7.18, 5.08, 44.58], [-2.96, 4.65, 43.88], [-6.37, 3.56, 43.88], [-8.25, 2.86, 43.43], [-5.63, 1.67, 43.43], [-5.69, 4.3, 42.27], [-2.88, 3.64, 42.27], [-4.0, 5.26, 41.73], [-7.56, 3.72, 41.73], [-4.06, 1.51, 41.0], [-6.92, 2.02, 41.0], [-7.24, 4.74, 39.95], [-4.38, 4.26, 39.95], [-5.64, 5.76, 39.23], [-3.75, 2.47, 39.24], [-5.61, 1.98, 38.69], [-8.43, 2.61, 38.69], [-8.39, 5.22, 37.6], [-5.58, 4.6, 37.6], [-6.74, 6.13, 37.05], [-4.85, 2.84, 37.06], [-6.8, 2.48, 36.36], [-4.27, 1.06, 36.36], [-4.44, 3.78, 35.26], [-7.03, 5.1, 35.23], [-6.29, -4.36, 34.57], [-6.62, 3.35, 34.53], [-8.38, 2.78, 34.14], [-5.69, 1.75, 34.13], [-6.17, -0.74, 44.58], [-8.81, 0.39, 44.58], [-4.59, -0.04, 43.88], [-7.99, -1.13, 43.88], [-1.21, 5.67, 43.43], [-7.25, -3.02, 43.43], [-7.31, -0.39, 42.27], [-4.51, -1.05, 42.27], [-5.63, 0.57, 41.73], [-9.19, -0.97, 41.73], [-5.68, -3.18, 41.0], [-8.54, -2.67, 41.0], [-8.87, 0.05, 39.95], [-6.0, -0.43, 39.95], [-7.27, 1.07, 39.23], [-5.37, -2.22, 39.24], [-7.24, -2.7, 38.69], [-1.39, 5.42, 38.69], [-10.02, 0.53, 37.61], [-7.19, -0.08, 37.6], [-8.35, 1.46, 37.07], [-6.48, -1.83, 37.06], [-8.43, -2.19, 36.37], [-5.88, -3.62, 36.36], [-6.04, -0.85, 35.25], [-8.65, 0.45, 35.3], [-10.07, 2.15, 34.66], [-8.27, -1.27, 34.58], [-1.32, 5.67, 34.19], [-7.32, -2.85, 34.17], [-2.92, 8.64, 44.58], [-3.39, -1.48, 44.58], [-10.0, 1.83, 43.88], [-4.74, 8.25, 43.88], [-4.46, -3.71, 43.43], [-4.0, 6.36, 43.43], [-4.06, 8.99, 42.27], [-9.92, 0.83, 42.27], [-2.38, 9.95, 41.73], [-3.77, -2.84, 41.73], [-2.43, 6.2, 41.0], [-5.29, 6.71, 41.0], [-3.45, -1.83, 39.95], [-2.75, 8.95, 39.95], [-1.85, -0.81, 39.23], [-2.12, 7.16, 39.24], [-3.99, 6.67, 38.69], [-4.64, -3.96, 38.68], [-4.6, -1.36, 37.6], [-3.95, 9.28, 37.6], [-2.97, -0.44, 37.06], [-3.22, 7.53, 37.07], [-5.18, 7.17, 36.36], [-2.65, 5.75, 36.38], [-2.81, 8.47, 35.22], [-3.21, -1.47, 35.22], [-4.64, 0.26, 34.56], [-4.96, 8.01, 34.58], [-4.54, -3.73, 34.15], [-4.08, 6.34, 34.19], [-7.79, -5.43, 44.58], [-1.77, 3.21, 44.58], [-6.21, -4.73, 43.88], [-0.95, 1.68, 43.88], [-2.84, 0.98, 43.43], [-2.38, 11.05, 43.43], [-8.93, -5.08, 42.27], [-8.3, 5.52, 42.27], [-7.25, -4.12, 41.73], [-2.15, 1.85, 41.73], [-9.47, 3.38, 41.0], [-1.5, 0.14, 41.0], [-1.83, 2.86, 39.95], [-7.63, -5.12, 39.95], [-8.89, -3.62, 39.23], [-9.16, 4.35, 39.24], [-0.2, 0.11, 38.68], [-3.03, 0.72, 38.69], [-2.98, 3.33, 37.6], [-8.81, -4.77, 37.6], [-1.32, 4.28, 37.07], [-8.1, -6.5, 37.07], [-1.41, 0.64, 36.41], [-9.67, 2.96, 36.38], [-7.7, -5.51, 35.19], [-1.59, 3.27, 35.27], [-3.01, 4.9, 34.62], [-1.19, 1.49, 34.68], [-2.89, 1.0, 34.19], [-0.3, -0.15, 34.28]], "largest_force_eV_per_A": 0.061}, "notes_on_the_results": {"warnings": ["Spin–orbit coupling may close or invert Bi₂GeTe₄'s gap, so its edges may be out by a few tenths of an eV.", "The Fermi level has reached r²SCAN's own conduction band, whose carriers hold it back, so the barriers are less sure. The edges are read just behind the relaxed atoms.", "The comparison with measurements had no search of the whole zone, and took every spin–orbit shift from r²SCAN, so it doesn't test how the edges of Bi₂GeTe₄ are found here."], "why_null": "Values of electron_barrier_eV, hole_barrier_eV, interface_dipole_eV and bare_work_function_eV that aren't known to be sound are left out."}, "run_times": ["structure search with the learned potential PET-MAD and D3 (218 atoms): 461 s on 16 vCPUs (AMD EPYC).", "r²SCAN+rVV10 potentials and edges of a bulk crystal in our DFT code (7 atoms): 7 s on 16 vCPUs (AMD EPYC).", "HSE06 band edges of a bulk crystal in our DFT code (7 atoms): 14 s on 16 vCPUs (AMD EPYC).", "r²SCAN+rVV10 relaxation of a slab in our DFT code, 3 runs (98 to 218 atoms): 83 to 1,700 s each on 16 vCPUs (Intel Xeon).", "r²SCAN+rVV10 single point of a slab in our DFT code (218 atoms): 526 s on 60 vCPUs (AMD EPYC).", "r²SCAN+rVV10 single point of a slab in our DFT code, 2 runs (98 to 120 atoms): 254 to 338 s each on 16 vCPUs (Intel Xeon).", "HSE06 band edges of Bi₂GeTe₄, at listed points and over the zone, in our DFT code (7 atoms): 21 s on 16 vCPUs (Intel Xeon).", "HSE06 band edges of Bi₂GeTe₄ over the zone, without and with spin–orbit coupling, each started from r²SCAN, in our DFT code (7 atoms): 93 s on 16 vCPUs (Intel Xeon)."]}